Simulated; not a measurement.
{"series": "Wet etching by F⁻, with 3 further water molecules: Si–Br, with H or SiH₃ on the centre", "what_changes": "the number of SiH₃ groups on the centre", "about": "These values are gathered from the members' own records, and the series may have further members that aren't given here. A pair of members is compared in the methods that have both. The methods disagree on it if two put it in opposite orders, each by more than any stated margin, and it's otherwise too close to tell if one is within that margin. Signs are counted likewise. A percentage is null where the mean size is within the margin. Agreement between methods doesn't show that they're right.", "quantities": [{"quantity": "the free-energy barrier at 25 °C, in kJ/mol, as the largest rise from the separate reactants, their complex or an intermediate", "methods_and_checks": ["Each cluster is a free molecule, whose name gives the bond that breaks after a dash, or as atoms 1 and 2 of its SMILES, and one step's rate isn't a film's etch rate. The functionals' values are def2-TZVPD single points by PySCF 2.15.1, in SMD water unless another continuum is named, on B3LYP-D4's structures, which a learned potential proposed, and with B3LYP-D4's vibrations. Any CCSD(T) is Psi4 1.11's DLPNO, with MP2's correction to the basis limit and ωB97M-V's solvation. The separate reactants are the cluster alone, and the etchant with its waters, each at 1 mol/L but for water, which is pure. Every method's barrier is along the path whose top is the lowest found by ωB97M-V, though it may start from a minimum beside that path, and every method's highest free energy is on that same path, which needn't be the lowest by the other methods. These calculations missed their check against measurements. ωB97M-V's barriers are 13 kJ/mol (17%) off on average for molecules in water, and order 49 of 53 clearly different pairs rightly, but its differences are about as far off as the measured ones are large. Against films' etch rates it's 27 kJ/mol (30%) off for Si, Ge and their compounds, and 44 (54%) too low for metals' oxides. It orders only 24 of 35 clear pairs of films rightly, and wrongly makes nitride faster than silica in dilute HF, and Ge slower than Si in H₂O₂."], "members": [{"member": "SiH₃–Br", "note": "Associative. Its record lists a doubt.", "ωB97M-V": 30.7, "PBE0-D3(BJ)": 30.7, "r²SCAN-D4": 29.5, "LC-ωPBE-D3(BJ)": 30.8, "CCSD(T)": 32.3, "ωB97M-V in C-PCM": 33.8}, {"member": "SiH₂(SiH₃)–Br", "note": "Associative. Its record lists a doubt.", "ωB97M-V": 30.7, "PBE0-D3(BJ)": 34.9, "r²SCAN-D4": 30.6, "LC-ωPBE-D3(BJ)": 34.0, "CCSD(T)": 34.4, "ωB97M-V in C-PCM": 35.1}, {"member": "SiH(SiH₃)₂–Br", "note": "Associative. Its record lists a doubt.", "ωB97M-V": 32.4, "PBE0-D3(BJ)": 37.0, "r²SCAN-D4": 32.0, "LC-ωPBE-D3(BJ)": 34.9, "ωB97M-V in C-PCM": 38.5}, {"member": "Si(SiH₃)₃–Br", "note": "Associative. Its record lists a doubt.", "ωB97M-V": 35.6, "PBE0-D3(BJ)": 39.7, "r²SCAN-D4": 36.3, "LC-ωPBE-D3(BJ)": 38.6, "CCSD(T)": 40.6, "ωB97M-V in C-PCM": 41.7}], "agreement": {"margin": 4.0, "all methods": {"on_each_member's_sign": {"agree": 4, "disagree": 0}, "on_each_pair's_order": {"agree": 2, "disagree": 0, "too_close_to_tell": 4}}, "PBE0-D3(BJ) against ωB97M-V": {"on_each_member's_sign": {"agree": 4, "disagree": 0}, "on_each_pair's_order": {"agree": 2, "disagree": 0, "too_close_to_tell": 4}, "mean_difference": 3.23, "mean_absolute_difference_as_percent_of_the_mean_size": 10.0, "mean_absolute_difference_in_changes_between_members_as_percent_of_their_mean_size": null}, "r²SCAN-D4 against ωB97M-V": {"on_each_member's_sign": {"agree": 4, "disagree": 0}, "on_each_pair's_order": {"agree": 2, "disagree": 0, "too_close_to_tell": 4}, "mean_difference": -0.25, "mean_absolute_difference_as_percent_of_the_mean_size": 1.9, "mean_absolute_difference_in_changes_between_members_as_percent_of_their_mean_size": null}, "LC-ωPBE-D3(BJ) against ωB97M-V": {"on_each_member's_sign": {"agree": 4, "disagree": 0}, "on_each_pair's_order": {"agree": 2, "disagree": 0, "too_close_to_tell": 4}, "mean_difference": 2.23, "mean_absolute_difference_as_percent_of_the_mean_size": 6.9, "mean_absolute_difference_in_changes_between_members_as_percent_of_their_mean_size": null}, "ωB97M-V in C-PCM against ωB97M-V": {"on_each_member's_sign": {"agree": 4, "disagree": 0}, "on_each_pair's_order": {"agree": 2, "disagree": 0, "too_close_to_tell": 4}, "mean_difference": 4.93, "mean_absolute_difference_as_percent_of_the_mean_size": 15.2, "mean_absolute_difference_in_changes_between_members_as_percent_of_their_mean_size": null}, "CCSD(T) against ωB97M-V": {"on_each_member's_sign": {"agree": 3, "disagree": 0}, "on_each_pair's_order": {"agree": 2, "disagree": 0, "too_close_to_tell": 1}, "mean_difference": 3.43, "mean_absolute_difference_as_percent_of_the_mean_size": 10.6, "mean_absolute_difference_in_changes_between_members_as_percent_of_their_mean_size": null}}}, {"quantity": "the path's highest free energy above the separate reactants at 25 °C, in kJ/mol", "methods_and_checks": ["Each cluster is a free molecule, whose name gives the bond that breaks after a dash, or as atoms 1 and 2 of its SMILES, and one step's rate isn't a film's etch rate. The functionals' values are def2-TZVPD single points by PySCF 2.15.1, in SMD water unless another continuum is named, on B3LYP-D4's structures, which a learned potential proposed, and with B3LYP-D4's vibrations. Any CCSD(T) is Psi4 1.11's DLPNO, with MP2's correction to the basis limit and ωB97M-V's solvation. The separate reactants are the cluster alone, and the etchant with its waters, each at 1 mol/L but for water, which is pure. Every method's barrier is along the path whose top is the lowest found by ωB97M-V, though it may start from a minimum beside that path, and every method's highest free energy is on that same path, which needn't be the lowest by the other methods. These calculations missed their check against measurements. ωB97M-V's barriers are 13 kJ/mol (17%) off on average for molecules in water, and order 49 of 53 clearly different pairs rightly, but its differences are about as far off as the measured ones are large. Against films' etch rates it's 27 kJ/mol (30%) off for Si, Ge and their compounds, and 44 (54%) too low for metals' oxides. It orders only 24 of 35 clear pairs of films rightly, and wrongly makes nitride faster than silica in dilute HF, and Ge slower than Si in H₂O₂."], "members": [{"member": "SiH₃–Br", "ωB97M-V": 30.7, "PBE0-D3(BJ)": 30.7, "r²SCAN-D4": 29.5, "LC-ωPBE-D3(BJ)": 30.8, "CCSD(T)": 32.3, "ωB97M-V in C-PCM": 33.8}, {"member": "SiH₂(SiH₃)–Br", "ωB97M-V": 30.7, "PBE0-D3(BJ)": 34.9, "r²SCAN-D4": 30.6, "LC-ωPBE-D3(BJ)": 34.0, "CCSD(T)": 34.4, "ωB97M-V in C-PCM": 35.1}, {"member": "SiH(SiH₃)₂–Br", "ωB97M-V": 32.4, "PBE0-D3(BJ)": 37.0, "r²SCAN-D4": 32.0, "LC-ωPBE-D3(BJ)": 34.9, "ωB97M-V in C-PCM": 38.5}, {"member": "Si(SiH₃)₃–Br", "ωB97M-V": 35.6, "PBE0-D3(BJ)": 39.7, "r²SCAN-D4": 36.3, "LC-ωPBE-D3(BJ)": 38.6, "CCSD(T)": 40.6, "ωB97M-V in C-PCM": 41.7}], "agreement": {"margin": 4.0, "all methods": {"on_each_member's_sign": {"agree": 4, "disagree": 0}, "on_each_pair's_order": {"agree": 2, "disagree": 0, "too_close_to_tell": 4}}, "PBE0-D3(BJ) against ωB97M-V": {"on_each_member's_sign": {"agree": 4, "disagree": 0}, "on_each_pair's_order": {"agree": 2, "disagree": 0, "too_close_to_tell": 4}, "mean_difference": 3.23, "mean_absolute_difference_as_percent_of_the_mean_size": 10.0, "mean_absolute_difference_in_changes_between_members_as_percent_of_their_mean_size": null}, "r²SCAN-D4 against ωB97M-V": {"on_each_member's_sign": {"agree": 4, "disagree": 0}, "on_each_pair's_order": {"agree": 2, "disagree": 0, "too_close_to_tell": 4}, "mean_difference": -0.25, "mean_absolute_difference_as_percent_of_the_mean_size": 1.9, "mean_absolute_difference_in_changes_between_members_as_percent_of_their_mean_size": null}, "LC-ωPBE-D3(BJ) against ωB97M-V": {"on_each_member's_sign": {"agree": 4, "disagree": 0}, "on_each_pair's_order": {"agree": 2, "disagree": 0, "too_close_to_tell": 4}, "mean_difference": 2.23, "mean_absolute_difference_as_percent_of_the_mean_size": 6.9, "mean_absolute_difference_in_changes_between_members_as_percent_of_their_mean_size": null}, "ωB97M-V in C-PCM against ωB97M-V": {"on_each_member's_sign": {"agree": 4, "disagree": 0}, "on_each_pair's_order": {"agree": 2, "disagree": 0, "too_close_to_tell": 4}, "mean_difference": 4.93, "mean_absolute_difference_as_percent_of_the_mean_size": 15.2, "mean_absolute_difference_in_changes_between_members_as_percent_of_their_mean_size": null}, "CCSD(T) against ωB97M-V": {"on_each_member's_sign": {"agree": 3, "disagree": 0}, "on_each_pair's_order": {"agree": 2, "disagree": 0, "too_close_to_tell": 1}, "mean_difference": 3.43, "mean_absolute_difference_as_percent_of_the_mean_size": 10.6, "mean_absolute_difference_in_changes_between_members_as_percent_of_their_mean_size": null}}}]}